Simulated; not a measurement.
{"title": "Diffusion of Os through IrSi, as an interstitial", "series": ["Guests in IrSi, between the sites", "Os in silicides, between the sites"], "method": "Plane-wave PAW DFT in our DFT code, in a neutral periodic cell of the ideal crystal, of fixed size, at 0 K, with no zero-point energy or spin–orbit coupling. The learned potential PET-OMat-S 1.0 proposed starting structures, and gives none of the values. r²SCAN relaxed them with quicker settings: a 2×2×2 k-mesh, a smearing of 0.2 eV, coarser grids, larger cores for a host's late metals, and plane waves that fade out around 390 eV. r²SCAN's energies are single points at those structures, on a 6×6×5 mesh (interpolated from a coarser one) with that cutoff at 570 eV and a search for lower electronic and magnetic states, and are extrapolated from a smearing of 0.1 eV to none. PBEsol, RPBE and optB86b-vdW gave single points on the coarse mesh, with spin only where r²SCAN has moments and with those structures stretched to each one's own lattice, and take r²SCAN's correction for the mesh.", "search": "The potential found 21 forms and tried 106 paths between them. r²SCAN then made 25 relaxations, screened the saddles that could matter by single points, and made 26 climbing-image elastic bands, from bent starts. No saddle's vibrations were calculated. The search lets the guest push out a host atom that stays near, but adds no other defect to the ideal crystal. This is diffusion through the perfect lattice, while in a real film grain boundaries are often much faster.", "definitions": "The migration barrier is the highest saddle of the lowest path found on which the guest can travel without end, over the defect's lowest form. The highest saddle over the guest's own element is the solution energy plus the barrier. The guest comes from hexagonal close-packed Os. A relaxation volume is by how much the defect would swell the crystal at a fixed shape (which the bulk modulus also assumes), and directions are on the conventional cell's three axes.", "known_errors": "Interstitials' barriers in compounds haven't been checked against measurements. In tests, a final mesh 1.6 times as dense moved 9 barriers by 0.01 eV on average (0.4% of their size, and 0.03 eV at most), and 21 vacancies' formation energies by 0.03 eV on average (1.4% of their size, and 0.13 eV at most). Cells of twice the size moved 14 barriers by 0.09 eV on average (3.0% of their size, and 0.39 eV at most), and 12 vacancies' formation energies by 0.07 eV on average (2.3% of their size, and 0.29 eV at most). VASP in our DFT code's place moved 7 barriers by 0.01 eV on average (0.3% of their size, and 0.02 eV at most), and 4 vacancies' formation energies by 0.01 eV on average (0.3% of their size, and 0.02 eV at most). The search can miss a lower path or form. Of 53 routes that a test searched again, twice as hard and with other potentials, 4 ended with a saddle or a resting form over 0.1 eV lower, and 2 with one that much higher, by up to 23% of the barrier. ", "host": {"name": "IrSi", "structure": "MnP type", "space_group": "Pnma (62)", "r²SCAN lattice constants, Å": [5.54, 3.259, 6.265], "r²SCAN bulk modulus, GPa": 242, "supercell": "96 sites, at least 11.61 Å from their images", "formation energy, eV per atom": {"r²SCAN": -0.73, "PBEsol": -0.73, "RPBE": -0.66, "optB86b-vdW": -0.65}, "r²SCAN mean Bader charges, e": {"Ir": -1.32, "Si": 1.32}, "r²SCAN chemical potentials, in eV from the pure elements'": {"Ir-rich": {"Ir": 0.0, "Si": -1.46}, "Si-rich": {"Ir": -1.46, "Si": 0.0}}}, "values": {"migration barrier, eV": {"r²SCAN": 2.14, "PBEsol": 1.92, "RPBE": 2.07, "optB86b-vdW": 2.15}, "solution energy, eV": {"r²SCAN": 2.85, "PBEsol": 3.03, "RPBE": 2.58, "optB86b-vdW": 2.63}, "highest saddle over the guest's own element, eV": {"r²SCAN": 4.99, "PBEsol": 4.95, "RPBE": 4.64, "optB86b-vdW": 4.79}, "directions": "That barrier is for travel along [0 1 0] or any equivalent.", "migration barrier within the (0 0 1) plane or any equivalent, eV": {"r²SCAN": 2.63, "PBEsol": 2.58, "RPBE": 2.4, "optB86b-vdW": 2.45}, "migration barrier in all three dimensions, eV": {"r²SCAN": 2.65, "PBEsol": 2.58, "RPBE": 2.45, "optB86b-vdW": 2.45}, "agreement": "r²SCAN, PBEsol, RPBE and optB86b-vdW put the migration barrier from 1.92 to 2.15 eV, a spread of 11% of r²SCAN's value."}, "rates": {"about": "Each is log₁₀ of a rate in s⁻¹, as ν exp(−E/kT) with that functional's energy. ν is 3.9 THz, the frequency in a sine-shaped well of the limiting hop's r²SCAN height, length and mass. That leaves out the entropy and the number of equivalent hops, which can add two or more decades, and an error of 0.1 eV is 0.75 decades at 400 °C.", "one interstitial's passages over the highest saddle": {"100 °C": {"r²SCAN": -16.3, "PBEsol": -13.3, "RPBE": -15.3, "optB86b-vdW": -16.5}, "400 °C": {"r²SCAN": -3.4, "PBEsol": -1.7, "RPBE": -2.9, "optB86b-vdW": -3.5}, "800 °C": {"r²SCAN": 2.6, "PBEsol": 3.6, "RPBE": 2.9, "optB86b-vdW": 2.5}}}, "the lowest form, in r²SCAN": {"form": "The guest lies off the sites, 1.86 Å from the nearest.", "guest's nearest atoms' distances, Å": {"Si": [2.29, 2.3, 2.31, 2.37], "Ir": [2.55, 2.62, 2.63, 2.68, 2.73, 2.77]}, "guest's Bader charge, e": -1.47, "guest's Bader volume, Å³": 17.4, "guest's moment, μB": 0.0, "relaxation volume, Å³": 21.2, "atoms around the guest (x y z from it, Å)": "Si -0.06 -1.67 -1.56; Si 2.30 0.07 -0.02; Si -0.05 2.02 -1.11; Si -0.93 0.14 2.18; Ir 1.03 -1.93 1.31; Ir -1.77 -1.79 0.74; Ir 1.00 2.07 1.27; Ir -1.81 0.13 -1.97; Ir -1.77 1.96 0.70; Ir 0.92 0.26 -2.60; Si -3.49 0.08 -0.21"}, "the highest saddle, in r²SCAN": {"on a hop in which": "the guest moves 1.76 Å and an atom of Si moves 1.51 Å", "guest's nearest atoms' distances, Å": {"Si": [2.29, 2.3, 2.66, 2.71], "Ir": [2.54, 2.59, 2.71, 2.76]}, "guest's Bader charge, e": -0.77, "guest's Bader volume, Å³": 17.6, "guest's moment, μB": 0.0, "relaxation volume, Å³": 18.1, "atoms around the guest (x y z from it, Å)": "Si -0.57 0.49 -2.17; Si 2.05 -0.94 0.48; Ir 0.76 0.77 2.30; Ir -2.06 0.67 1.43; Si 1.68 2.01 0.41; Ir 0.74 -1.50 -2.13; Si -0.28 -2.68 -0.35; Ir -2.05 -1.23 -1.38; Ir 0.78 2.33 -1.79; Ir 0.71 -2.42 1.84; Si -1.03 -0.97 2.86; Ir -1.98 2.29 -1.36"}, "path": {"about": "Energies here are r²SCAN's with the quicker settings, over form A, which is the lowest with the final ones. These hops can be repeated without end, and each round advances the guest by 3.26 Å along [0 1 0] on average.", "forms": {"A": {"energy, eV": 0.0, "form": "The guest lies off the sites, 1.86 Å from the nearest."}, "B": {"energy, eV": 1.95, "form": "The guest is on a site of Si, 0.3 Å from its centre. An atom of Si lies off the sites, 2.28 Å from the guest."}}, "hops": [{"from": "A", "to": "B", "in which": "the guest moves 1.76 Å and an atom of Si moves 1.51 Å", "top, eV": 2.11}, {"from": "B", "to": "A", "in which": "an atom of Si moves 1.97 Å and the guest moves 1.93 Å", "top, eV": 2.11}]}, "run_times": ["r²SCAN relaxation of the perfect supercell, in our DFT code (96 atoms): 40 s on 16 vCPUs (AMD EPYC).", "r²SCAN single points at the full cutoff, on the fine mesh with a search for lower electronic states, and on the coarse mesh, in our DFT code, 7 runs (96 to 97 atoms): 29 to 40 s each on one H100.", "single points in PBEsol, RPBE, optB86b-vdW, in our DFT code, 2 runs (96 to 97 atoms): 12 to 30 s each on one H100.", "relaxations of a reference crystal or molecule in each functional, in our DFT code, 8 runs (1 to 8 atoms): 8 to 105 s each on 8 vCPUs (AMD EPYC).", "a search for forms and paths with the learned potential PET-OMat-S 1.0, which only proposes structures, 2 runs (97 atoms): 1,202 to 1,716 s each on 8 vCPUs (Intel Xeon).", "a stretch of the search for the lowest path, which is many r²SCAN relaxations and elastic bands, in our DFT code (97 atoms): 412 s on one H100."]}